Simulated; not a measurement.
{"formula": "Ti2Ta3Ge3", "space_group": "P6_3/mcm", "property": "plasma frequency and Fermi velocity", "method": {"name": "r²SCAN", "program": "The DFT code and BoltzTraP2 26.3.1", "known_error": "In our tests on 28 metals, its plasma frequencies missed the measured ones by 13% in the median and were mostly too high, most of all in the magnets Fe and FeSn, at 1.7 and 2.6 times the measured."}, "notes": ["BoltzTraP2 interpolated the bands from 429 irreducible k-points. The sums over the Fermi surface are at 300 K, without spin–orbit coupling. The plasma frequency is Drude's, unscreened. All electrons are taken to have one mean free path λ, which isn't calculated. Correlations that make electrons heavier are left out."], "structure": {"cell": {"a": 7.575, "c": 5.173}, "sites": [["Ti", "4d", "1/3", "2/3", 0], ["Ta", "6g", 0.231, 0, 0.25], ["Ge", "6g", 0.5967, 0, 0.25]], "relaxed_in": "r²SCAN", "starting_structure": "a guess, made by putting other elements into another crystal's structure, and relaxing or resizing it with learned potentials"}, "values": {"plasma_frequency_eV": 2.86, "rms_fermi_velocity_1e5_m_per_s": 2.34, "resistivity_times_mean_free_path_1e-16_ohm_m2": 16.1, "lowest_plasma_frequency_eV": 1.99, "highest_plasma_frequency_eV": 4.07, "resistivity_times_mean_free_path_along_best_axis_1e-16_ohm_m2": 9.31, "resistivity_times_mean_free_path_along_worst_axis_1e-16_ohm_m2": 25.3}, "ground_state": {"method": "r²SCAN", "program": "dft", "energy_above_hull_meV_per_atom": 30, "magnetic_order": "none"}, "notes_on_the_results": {"notes": ["The plasma frequency is 1.99 eV in the ab plane and 4.07 along c, with a root mean square of 2.86. On their own k-mesh, these sums have 0.92 states per eV and atom at the Fermi level.", "The resistivity times λ is 25.3 × 10⁻¹⁶ Ω m² in the ab plane and 9.31 along c, with a harmonic mean of 16.1."]}, "run_times": {"this_property": ["r²SCAN single point with band energies, 7 runs (16 atoms, 216 k-points): from 10 s (bands at 35 k-points) to 35 s (bands at 320 k-points) on 16 vCPUs (AMD EPYC), summing to 3.0 min.", "BoltzTraP2, band interpolation and Boltzmann transport, 4 runs (16 atoms): from 3 s (9 bands, 35 irreducible k-points) to 5 s (9 bands, 429 irreducible k-points) on 4 vCPUs (AMD EPYC), summing to 16 s.", "Together these used 48 vCPU-minutes."]}}